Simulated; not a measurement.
{"title": "Ordered monolayers of R–SH (R = 1H,1H,2H,2H-perfluorohexyl) on bare TiN(100)", "method": "Plane-wave PAW DFT in VASP 6.6.1, at 0 K with no vibrations. rev-vdW-DF2 relaxed the structures, and r²SCAN+rVV10, optB88-vdW and BEEF-vdW are single points on those. The three vdW-DFs use VASP's recommended PAW datasets at 500 eV, and r²SCAN+rVV10 harder ones at 600 eV. The single points have real-space projectors, a dipole correction and on a metal a finer mesh of k-points than the relaxations. Smearing is Gaussian, of 0.15 eV on a metal and otherwise 0.03, and energies are extrapolated to none. At each density, rigid molecules with extended chains were packed from random starts, the learned potential PET-MAD-S with D3 relaxed and varied the best of those, and DFT relaxed the lowest few. The free molecule is the lowest of up to four conformers, with its chain extended.", "known_errors": "This kind of calculation missed our marks against measured monolayers, each of which was compared at its measured density, or else at the one with the lowest energy per molecule. For 33 layers the change of work function was off by 0.5 to 0.6 eV (69 to 87%, by the functional), mostly too negative, which is about as poor as guessing one value. Only 8 of those were measured from a clean face, and there rev-vdW-DF2 was off by 0.4 eV (56%). The tilts of 22 were off by 23° (109%), mostly too large. The thicknesses of 13 were off by 18%, and the densities of 18 by 19%, both mostly too small. The energies are unchecked. A second, harder search of 55 random layers found a packing over 0.1 eV lower for 3 of them, by up to 0.3 eV (16%). It moved their changes of work function, which depend strongly on the packing, by about 0.14 eV (12%) on average, and by up to 1.6 eV. Finer k-points moved 16 layers' energies by at most 0.02 eV (0.3% on average). The layer is a perfect crystal with at most three molecules in its cell, on a flat face. So small a cell can space the heads unevenly, which overstates a layer's crowding. A real layer has disordered chains, domains and pinholes, and may rebuild the face, as thiolates do on Cu, Ag and Au by binding adatoms. The search started from the stated form of the head, with acidic protons free to move, so another form may be lower. No barrier to forming the layer, or to its falling apart, was calculated. The energies leave out the entropy that a gas loses on binding, and any solvent, so they don't by themselves say which density forms. ", "face": {"name": "bare TiN(100)", "made": "The slab was cut from the bulk crystal, with 4 atomic layers. The lowest 2 are held at the bulk's places. It keeps the lattice constants of r²SCAN+rVV10, and was relaxed again in each layer's own cell."}, "molecule": {"formula": "C₆H₅F₉S", "smiles": "SCCC(F)(F)C(F)(F)C(F)(F)C(F)(F)F", "R": "1H,1H,2H,2H-perfluorohexyl"}, "equation": "R–SH → RS* + ½ H₂", "notation": "* marks what is on the face, and a negative energy is downhill from the clean face and the gas. A tilt is from the face's normal, and the thickness runs from the clean face's highest atom to each molecule's highest, both other than H, and is averaged over the cell's molecules. The change of work function is that of the vacuum level over the face, against that under the slab.", "layers": [{"molecules_per_nm²": 3.74, "area_per_molecule_Å²": 26.8, "molecules_in_the_cell": 2, "k_points": "7×5", "energy_of_the_equation_per_molecule_eV": {"rev-vdW-DF2": -1.55, "r²SCAN+rVV10": -1.8, "optB88-vdW": -1.91, "BEEF-vdW": -1.42}, "energy_per_area_in_rev-vdW-DF2_eV_per_nm²": -5.8, "change_of_work_function_eV": {"rev-vdW-DF2": 2.5, "r²SCAN+rVV10": 2.71, "optB88-vdW": 2.56, "BEEF-vdW": 2.67}, "work_function_of_the_clean_slab_eV": {"rev-vdW-DF2": 3.19, "r²SCAN+rVV10": 2.78, "optB88-vdW": 3.18, "BEEF-vdW": 3.14}, "tilt_of_each_tail_degrees": [25, 33], "thickness_Å": 9.8, "gauche_bonds_within_the_cell's_tails": 0, "each_molecule's_bonds_to_the_face_Å": ["S–Ti 2.55, S–Ti 2.74", "S–Ti 2.56, S–Ti 2.66"], "packings_relaxed_with_the_potential": 78, "DFT's_other_packings_above_it_eV_per_molecule": [0.0, 0.05]}, {"molecules_per_nm²": 3.2, "area_per_molecule_Å²": 31.2, "molecules_in_the_cell": 2, "k_points": "5×6", "energy_of_the_equation_per_molecule_eV": {"rev-vdW-DF2": -1.59, "r²SCAN+rVV10": -1.86, "optB88-vdW": -1.96, "BEEF-vdW": -1.4}, "energy_per_area_in_rev-vdW-DF2_eV_per_nm²": -5.1, "change_of_work_function_eV": {"rev-vdW-DF2": 1.98, "r²SCAN+rVV10": 2.18, "optB88-vdW": 2.03, "BEEF-vdW": 2.11}, "work_function_of_the_clean_slab_eV": {"rev-vdW-DF2": 3.19, "r²SCAN+rVV10": 2.79, "optB88-vdW": 3.19, "BEEF-vdW": 3.15}, "tilt_of_each_tail_degrees": [47, 44], "thickness_Å": 8.5, "gauche_bonds_within_the_cell's_tails": 0, "each_molecule's_bonds_to_the_face_Å": ["S–Ti 2.57, S–Ti 2.68", "S–Ti 2.60, S–Ti 2.66"], "packings_relaxed_with_the_potential": 75, "DFT's_other_packings_above_it_eV_per_molecule": [0.1, 0.14]}, {"molecules_per_nm²": 2.8, "area_per_molecule_Å²": 35.7, "molecules_in_the_cell": 1, "k_points": "7×7", "energy_of_the_equation_per_molecule_eV": {"rev-vdW-DF2": -1.61, "r²SCAN+rVV10": -1.84, "optB88-vdW": -1.95, "BEEF-vdW": -1.44}, "energy_per_area_in_rev-vdW-DF2_eV_per_nm²": -4.5, "change_of_work_function_eV": {"rev-vdW-DF2": 1.41, "r²SCAN+rVV10": 1.59, "optB88-vdW": 1.45, "BEEF-vdW": 1.53}, "work_function_of_the_clean_slab_eV": {"rev-vdW-DF2": 3.2, "r²SCAN+rVV10": 2.8, "optB88-vdW": 3.2, "BEEF-vdW": 3.15}, "tilt_of_each_tail_degrees": [52], "thickness_Å": 8.4, "gauche_bonds_within_the_cell's_tails": 0, "each_molecule's_bonds_to_the_face_Å": ["S–Ti 2.62, S–Ti 2.64"], "packings_relaxed_with_the_potential": 65, "DFT's_other_packings_above_it_eV_per_molecule": [0.07, 0.12]}], "between_the_densities": {"molecules_per_nm²_with_the_lowest_energy_per_molecule": {"rev-vdW-DF2": 2.8, "r²SCAN+rVV10": 3.2, "optB88-vdW": 3.2, "BEEF-vdW": 2.8}, "one_density_is_within_0.05_eV_of_the_lowest_in_every_method": true, "energy_of_each_added_molecule_eV": {"from 2.80 to 3.20 per nm²": {"rev-vdW-DF2": -1.5, "r²SCAN+rVV10": -2.0, "optB88-vdW": -2.0, "BEEF-vdW": -1.1}, "from 3.20 to 3.74 per nm²": {"rev-vdW-DF2": -1.3, "r²SCAN+rVV10": -1.4, "optB88-vdW": -1.7, "BEEF-vdW": -1.5}}, "note": "An added molecule's energy is a small difference between two layers, which magnifies their errors several times."}, "structure_of_one_layer": {"molecules_per_nm²": 3.2, "cell_Å": [[-5.799, 7.456, 0.0], [-5.799, -3.314, 0.0], [0.0, 0.0, 36.0]], "atoms_Å": ["Ti -6.21 -1.24 1.00 held", "N -4.14 -0.83 1.00 held", "Ti -4.14 -0.83 3.11 held", "N -2.07 -0.41 3.11 held", "Ti -2.09 -0.40 5.21", "N 0.00 0.00 5.24", "Ti 0.01 -0.01 7.22", "N -2.96 3.76 7.28", "Ti -4.56 1.24 1.00 held", "N -2.49 1.66 1.00 held", "Ti -2.49 1.66 3.11 held", "N -6.21 -1.24 3.11 held", "Ti -6.20 -1.22 5.23", "N -4.14 -0.83 5.27", "Ti -4.09 -0.84 7.38", "N -7.07 2.89 7.43", "Ti -9.53 4.56 1.00 held", "N -7.46 4.97 1.00 held", "Ti -7.46 4.97 3.11 held", "N -5.38 5.38 3.11 held", "Ti -5.41 5.37 5.23", "N -9.12 2.48 5.24", "Ti -9.12 2.48 7.23", "N -6.14 -1.27 7.29", "Ti -2.07 -0.41 1.00 held", "N 0.00 0.00 1.00 held", "Ti 0.00 0.00 3.11 held", "N -9.53 4.56 3.11 held", "Ti -9.50 4.57 5.21", "N -7.46 4.97 5.27", "Ti -7.47 4.99 7.38", "N -4.55 1.24 7.45", "Ti -7.04 2.90 1.00 held", "N -4.97 3.31 1.00 held", "Ti -4.97 3.31 3.11 held", "N -2.90 3.73 3.11 held", "Ti -2.89 3.71 5.22", "N -6.63 0.83 5.28", "Ti -6.63 0.79 7.38", "N -9.56 4.50 7.26", "Ti -5.38 5.38 1.00 held", "N -9.11 2.49 1.00 held", "Ti -9.11 2.49 3.11 held", "N -7.04 2.90 3.11 held", "Ti -7.05 2.89 5.25", "N -4.97 3.31 5.26", "Ti -5.00 3.31 7.26", "N -2.03 -0.36 7.28", "Ti -2.90 3.73 1.00 held", "N -6.63 0.83 1.00 held", "Ti -6.63 0.83 3.11 held", "N -4.56 1.24 3.11 held", "Ti -4.55 1.23 5.26", "N -2.48 1.66 5.26", "Ti -2.47 1.69 7.37", "N -5.40 5.38 7.39", "S -1.55 2.70 9.54", "C -2.97 3.29 10.53", "C -3.61 2.08 11.22", "C -4.77 2.47 12.11", "F -5.86 2.86 11.33", "F -4.43 3.53 12.92", "C -5.23 1.31 13.05", "F -5.62 0.26 12.27", "F -4.14 0.93 13.78", "C -6.37 1.62 14.06", "F -7.44 2.13 13.38", "F -5.94 2.54 14.97", "C -6.91 0.40 14.88", "F -7.83 0.84 15.77", "F -7.51 -0.50 14.06", "F -5.92 -0.22 15.55", "H -2.60 4.01 11.28", "H -3.69 3.82 9.88", "H -2.86 1.58 11.84", "H -3.97 1.35 10.48", "S -8.55 5.89 9.56", "C -9.23 4.44 10.43", "C -10.33 4.81 11.43", "C -10.81 3.56 12.15", "F -9.74 2.93 12.76", "F -11.34 2.66 11.24", "C -11.87 3.81 13.26", "F -11.39 4.79 14.08", "F -13.02 4.27 12.66", "C -12.25 2.59 14.15", "F -11.18 2.25 14.92", "F -12.58 1.54 13.33", "C -13.47 2.80 15.10", "F -13.47 1.83 16.04", "F -13.42 4.00 15.72", "F -14.63 2.71 14.42", "H -9.62 3.73 9.68", "H -8.38 3.96 10.95", "H -11.19 5.28 10.93", "H -9.94 5.52 12.18"]}, "run_times": ["rev-vdW-DF2 relaxation of a molecule in VASP, with the learned potential PET-MAD-S choosing the steps (21 atoms): 427 s on 32 vCPUs (AMD EPYC).", "single points of a molecule in VASP, in rev-vdW-DF2, optB88-vdW, BEEF-vdW (21 atoms): 1,040 s on 32 vCPUs (AMD EPYC).", "single points of a molecule in VASP, in r²SCAN+rVV10 (21 atoms): 209 s on 32 vCPUs (AMD EPYC).", "rev-vdW-DF2 relaxation of a molecule in VASP, with the learned potential PET-MAD-S choosing the steps (2 atoms): 160 s on 8 vCPUs (AMD EPYC).", "single points of a molecule in VASP, in rev-vdW-DF2, optB88-vdW, BEEF-vdW (2 atoms): 206 s on 8 vCPUs (AMD EPYC).", "single points of a molecule in VASP, in r²SCAN+rVV10 (2 atoms): 183 s on 8 vCPUs (AMD EPYC).", "search over packings with the learned potential PET-MAD-S and D3, 2 runs (88 to 96 atoms): 452 to 475 s each on 32 vCPUs (AMD EPYC).", "rev-vdW-DF2 relaxation in VASP, with the learned potential PET-MAD-S choosing the steps, 11 runs (52 to 96 atoms): 869 to 8,819 s each on 32 vCPUs (AMD EPYC, Intel Xeon).", "rev-vdW-DF2 relaxation in VASP, with the learned potential PET-MAD-S choosing the steps, 6 runs (32 to 48 atoms): 1,029 to 3,273 s each on 16 vCPUs (AMD EPYC, Intel Xeon).", "single points in VASP, in rev-vdW-DF2, optB88-vdW, BEEF-vdW, 6 runs (52 to 96 atoms): 2,448 to 6,973 s each on 32 vCPUs (AMD EPYC, Intel Xeon).", "single points in VASP, in rev-vdW-DF2, optB88-vdW, BEEF-vdW, 4 runs (32 to 48 atoms): 2,906 to 4,263 s each on 16 vCPUs (AMD EPYC).", "single points in VASP, in r²SCAN+rVV10, 6 runs (32 to 96 atoms): 2,834 to 16,467 s each on 32 vCPUs (AMD EPYC, Intel Xeon).", "single points in VASP, in rev-vdW-DF2, with spin, 3 runs (52 to 96 atoms): 1,232 to 2,891 s each on 32 vCPUs (AMD EPYC, Intel Xeon).", "search over packings with the learned potential PET-MAD-S and D3 (52 atoms): 131 s on 16 vCPUs (Intel Xeon)."]}